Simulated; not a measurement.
{"reaction": "MoO2Cl2 + HI → MoO(OH)Cl2I", "what": "Addition in the gas: the H–I bond of HI adds across Mo=O, with I going to Mo.", "about": "One reaction of two uncharged molecules in the gas. The first is a precursor for atomic layer or chemical vapour deposition, a fragment of one or the product of its earlier exchanges, and the other a co-reactant, etchant, by-product or radical that it may meet. Such reactions run where doses overlap, and are only analogues of those on a surface. The reaction was listed by rule, so the same pair may react faster in another way, and its molecules may never have been made. Each is taken as a monomer, though some, such as BH3 and many of Al's, dimerise. Formulas show which atoms are joined, and no multiple bonds.", "method": {"program": "PySCF 2.15.1, in Gaussian basis sets with density fitting. Elements beyond Kr have scalar-relativistic core potentials, and lighter ones no relativity.", "search": "The learned potential OrbMol-v2 searched each molecule's shapes, conformers and spins. It sought the path from random guesses with the bonds half made, and by drawing the free molecules together, and followed each saddle down on both sides. Isomers of one complex are taken to interconvert freely.", "structures": "The lowest few forms of each molecule and the lowest path's saddles were relaxed in ωB97X-D3(BJ), in def2-TZVP with def2-SVP on C and H. So were that path's intermediates, and the reactants' complex and the deepest one where the potential binds them by over 34 kJ/mol, in one whole spin. That functional also gave the harmonic vibrations (by finite differences), the dipoles, the Mayer bond orders and the Hirshfeld charges, whose free atoms are spherical, spin-restricted Hartree–Fock ones.", "energies": "Single points on those structures in def2-TZVPD, with no counterpoise correction. ωB97M-V is the main method, and each molecule has the spin that is lowest in it. Open shells are unrestricted, and so is a singlet saddle, pair's complex or molecule with a partly filled d shell, where ωB97X-D3(BJ) finds that lower. Those states were tested for stability only in that functional, from which the others start. The d⁰ molecules of Cr, Ru and Os were tested too, unless a doubt says otherwise, but are taken as open shells only where all four functionals prefer that by 8 kJ/mol or more, since exact exchange favours it. Other singlet molecules are restricted and untested. r²SCAN has no exact exchange, and usually puts barriers too low. Spin–orbit coupling is left out, but for the levels of free O, OH and halogen atoms, which are from separate first-order PBE0 runs in our DFT code.", "CCSD(T)": "On restricted Hartree–Fock orbitals with a frozen core, in def2-TZVPP, plus MP2's change on going to def2-QZVPP. It isn't extrapolated to a complete basis. Transition metals' outer s and p shells, and the d shells of Ga to Br and In to I, are correlated in these valence bases with no counterpoise correction, which overbinds their saddles and complexes (by up to 26 kJ/mol, or 39%, in a few tests in MP2).", "thermal_terms": "Ideal gases at 1 bar, of rigid rotors with unscaled harmonic vibrations, each in one conformer. The entropy of modes under about 100 cm⁻¹ is damped by Grimme's formula. All the methods share these terms.", "rates": "Transition-state theory from the free reactants over each saddle, with Eckart's tunnelling. That is in series with their meeting, as hard spheres 5 Å across, and with the products' parting, by detailed balance with such a meeting (or for a single product, with its falling apart at kT/h). They're forward rates, in the limit of high pressure, with any complex in a steady state. An error of 10 kJ/mol changes one eightfold at 300 °C. The shared entropies' error can be tenfold too, and isn't in the spread."}, "known_errors": ["Against measurements on small molecules, ωB97M-V missed three of our five marks. Its reaction enthalpies are off by 7 kJ/mol on average (8%) in 27 cases with no transition metal, which passed, and by 20 (24%) in 14 with one, which missed. Its 16 rates of abstraction are off threefold on average, which passed. Its 12 other rates are off twentyfold, and their changes between like cases by 106%, which missed. The worst are its only two of transition metals: Ti(NMe2)4 with NH3 is ten million times too slow, for no known reason, and Fe(CO)4 with H2, which changes spin, 20,000 times too fast. Its 20 activation energies are off by 7 kJ/mol (42%), which missed. In that order CCSD(T), which lacks that Ti case, is off by 6%, 16%, elevenfold, eightfold and 21%. Four more cases have no calculated rate. Nearly all the rates are of silanes and germanes, and none is of Mo, W, Ru, Rh or Ir, nor of an exchange between centres, a silylation, an addition to an oxo or a transfer of O.", "In 47 random cases with a rate, most of them small, a separate search from other random starts gave one over ten times higher in 1 (2%), by 300,000 times, and over ten times lower in 2.", "DFT refines only the potential's lowest saddle for a stage, unless that fails. "], "molecules": {"MoO2Cl2": {"spin": "singlet", "charges_e": ["Mo +0.89"], "dipole_D": 1.02, "symmetry_number": 2}, "HI": {"spin": "singlet", "reacting_bonds": ["H–I 1.61 Å, order 0.99"], "dipole_D": 0.51, "symmetry_number": 1}, "MoO(OH)Cl2I": {"spin": "singlet", "reacting_bonds": ["Mo–I 2.69 Å, order 1.04", "H–O 0.97 Å, order 0.93"], "charges_e": ["Mo +0.82"], "dipole_D": 2.12, "symmetry_number": 1}}, "the_parted_bond_in_the_product": "H–I 2.90 Å, order 0.00", "reaction_enthalpy_at_298_K_kJ_mol": {"ωB97M-V": 7.7, "PW6B95-D3(BJ)": -2.5, "PBE0-D3(BJ)": -5.6, "r²SCAN-D4": -1.7, "CCSD(T)": 13.1, "range": "18.7 kJ/mol, of values near zero", "signs": "differ"}, "of_which_zero_point_kJ_mol": 15.0, "reaction_entropy_at_298_K_J_mol_K": -135.7, "ωB97M-V_reaction_free_energy_at_1_bar_kJ_mol": {"100 °C": 58.7, "200 °C": 72.5, "300 °C": 86.3, "400 °C": 99.9}, "paths": [{"whole_spin": "singlet", "tries": 192, "path": "The lowest found. A lower one may exist.", "stages": [{"saddle_between": "the reactants' complex and the product, by descents in DFT", "imaginary_mode_cm-1": "1056i", "enthalpy_over_the_free_reactants_at_298_K_kJ_mol": {"ωB97M-V": 68.6, "PW6B95-D3(BJ)": 59.2, "PBE0-D3(BJ)": 49.1, "r²SCAN-D4": 46.4, "CCSD(T)": 67.4, "range": "22.2 kJ/mol, 38% of their mean size", "signs": "agree"}, "of_which_zero_point_kJ_mol": 0.1, "entropy_at_298_K_J_mol_K": -146.0, "parting": ["H–I 1.91 Å, order 0.49"], "forming": ["Mo–I 3.15 Å, order 0.52", "H–O 1.20 Å, order 0.44"], "charge_on_the_first_reactants_atoms_e": 0.16, "structure_Å": "Mo 0.00 0.00 0.00; Cl -0.87 0.65 1.94; Cl -1.35 -0.95 -1.48; O 1.22 1.05 -0.67; O 0.86 -1.31 0.49; I -1.28 2.67 -1.07; H 0.49 1.94 -0.98"}]}], "rates": {"°C": [100, 200, 300, 400], "log10_rate_constant_cm3_per_molecule_and_s": {"ωB97M-V": [-23.3, -21.3, -19.9, -19.0], "PW6B95-D3(BJ)": [-22.0, -20.3, -19.1, -18.2], "PBE0-D3(BJ)": [-20.6, -19.2, -18.2, -17.4], "r²SCAN-D4": [-20.2, -18.9, -17.9, -17.2], "CCSD(T)": [-23.2, -21.2, -19.8, -18.9], "range": [3.1, 2.4, 2.0, 1.8]}, "ωB97M-V_log10_chance_per_collision": [-13.7, -11.8, -10.4, -9.5], "ωB97M-V_limited_at_300_°C_by": "a saddle", "ωB97M-V_tunnelling_factor_at_the_highest_saddle": [2.2, 1.6, 1.4, 1.3]}, "doubts": ["A single product has to lose its energy in collisions, so at a reactor's low pressure the rate can be far lower, or the product may fall apart in another way."], "run_times": ["search over shapes, conformers and spins, with the learned potential OrbMol-v2, 3 runs (2 to 7 atoms): 7 to 27 s each on 4 vCPUs (AMD EPYC, Intel Xeon).", "ωB97X-D3(BJ) relaxations and vibrations, and single points in four functionals, in PySCF, 2 runs (5 to 7 atoms): 182 to 925 s each on 8 vCPUs (AMD EPYC, Intel Xeon).", "ωB97X-D3(BJ) relaxations and vibrations, and single points in four functionals, in PySCF (2 atoms): 11 s on 4 vCPUs (AMD EPYC).", "search for a reaction's path, with the learned potential OrbMol-v2, 2 runs (7 atoms): 86 to 159 s each on 16 vCPUs (AMD EPYC).", "ωB97X-D3(BJ) saddle search and vibrations, and single points in four functionals, in PySCF (7 atoms): 833 s on 8 vCPUs (AMD EPYC).", "CCSD(T) in a triple-zeta basis, and MP2 in that and a quadruple-zeta one, in PySCF, 2 runs (7 atoms): 761 to 1,076 s each on 16 vCPUs (AMD EPYC).", "CCSD(T) in a triple-zeta basis, and MP2 in that and a quadruple-zeta one, in PySCF (5 atoms): 304 s on 8 vCPUs (AMD EPYC).", "CCSD(T) in a triple-zeta basis, and MP2 in that and a quadruple-zeta one, in PySCF (2 atoms): 5 s on 4 vCPUs (AMD EPYC)."]}